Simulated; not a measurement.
{"series": "The 180° wall on (110), with the tetragonal pattern reversed and the polar layers in register, moving so that the threefold oxygens pass through the cations' plane, into the next tetrahedron along c, with Al in place of a cation, with a charge of −1, at (0, 0, 0) of the non-polar parent's cell, in a supercell of 216 sites", "what_changes": "the crystal", "about": "These values are gathered from the members' own records, and the series may have further members that aren't given here. A pair of members is compared in the methods that have both. The methods disagree on it if two put it in opposite orders, each by more than any stated margin, and it's otherwise too close to tell if one is within that margin. Signs are counted likewise. A percentage is null where the mean size is within the margin. Agreement between methods doesn't show that they're right.", "quantities": [{"quantity": "the defect's binding energy to the wall, in eV", "methods_and_checks": ["Plane-wave PAW DFT at 0 K in the DFT code. The structures are r²SCAN+rVV10's, and the other methods are single points on those, scaled to their own lattices. No measured binding energy was found. In cells of 1.5 to 2.25 times the area, those of 54 cases in wurtzites changed on average by 7% of their mean size (one more took another form), three in PbTiO₃ by 27% and nine in HfO₂ by 23%."], "members": [{"member": "HfO₂", "note": "The clean barrier in this cell is 20% above that of the same wall in its narrowest cell, for equal areas.", "r²SCAN+rVV10": 0.104, "r²SCAN": 0.107, "PBEsol": 0.082, "LDA": 0.087, "HSE06": 0.121}, {"member": "Hf₀.₅Zr₀.₅O₂ (ordered, in planes that alternate along c)", "note": "The clean barrier in this cell is 20% above that of the same wall in its narrowest cell, for equal areas.", "r²SCAN+rVV10": 0.085, "r²SCAN": 0.085, "PBEsol": 0.064, "LDA": 0.072, "HSE06": 0.098}], "agreement": {"margin": 0.02, "all methods": {"on_each_member's_sign": {"agree": 2, "disagree": 0}, "on_each_pair's_order": {"agree": 0, "disagree": 0, "too_close_to_tell": 1}}, "r²SCAN against r²SCAN+rVV10": {"on_each_member's_sign": {"agree": 2, "disagree": 0}, "on_each_pair's_order": {"agree": 0, "disagree": 0, "too_close_to_tell": 1}, "mean_difference": 0.0015, "mean_absolute_difference_as_percent_of_the_mean_size": 1.6, "mean_absolute_difference_in_changes_between_members_as_percent_of_their_mean_size": null}, "PBEsol against r²SCAN+rVV10": {"on_each_member's_sign": {"agree": 2, "disagree": 0}, "on_each_pair's_order": {"agree": 0, "disagree": 0, "too_close_to_tell": 1}, "mean_difference": -0.0215, "mean_absolute_difference_as_percent_of_the_mean_size": 22.8, "mean_absolute_difference_in_changes_between_members_as_percent_of_their_mean_size": null}, "LDA against r²SCAN+rVV10": {"on_each_member's_sign": {"agree": 2, "disagree": 0}, "on_each_pair's_order": {"agree": 0, "disagree": 0, "too_close_to_tell": 1}, "mean_difference": -0.015, "mean_absolute_difference_as_percent_of_the_mean_size": 15.9, "mean_absolute_difference_in_changes_between_members_as_percent_of_their_mean_size": null}, "HSE06 against r²SCAN+rVV10": {"on_each_member's_sign": {"agree": 2, "disagree": 0}, "on_each_pair's_order": {"agree": 0, "disagree": 0, "too_close_to_tell": 1}, "mean_difference": 0.015, "mean_absolute_difference_as_percent_of_the_mean_size": 15.9, "mean_absolute_difference_in_changes_between_members_as_percent_of_their_mean_size": null}}}, {"quantity": "the barrier of the step through the defect, as the mean of its two directions, less the clean wall's, in eV", "methods_and_checks": ["Plane-wave PAW DFT at 0 K in the DFT code. The structures are r²SCAN+rVV10's, and the other methods are single points on those, scaled to their own lattices. These barriers are for a periodic cell, and none has been checked against a measurement. In AlN eight defects' effects on one changed by 100% of their mean size, on average, in a cell of twice the area."], "members": [{"member": "HfO₂", "note": "The clean barrier in this cell is 20% above that of the same wall in its narrowest cell, for equal areas. Band 2 has more humps than its images resolve, so a lower form or path may have been missed.", "r²SCAN+rVV10": 0.1, "r²SCAN": 0.131, "PBEsol": 0.055, "LDA": 0.032, "HSE06": 0.148}, {"member": "Hf₀.₅Zr₀.₅O₂ (ordered, in planes that alternate along c)", "note": "The clean barrier in this cell is 20% above that of the same wall in its narrowest cell, for equal areas.", "r²SCAN+rVV10": 0.076, "r²SCAN": 0.109, "PBEsol": 0.033, "LDA": 0.008, "HSE06": 0.13}], "agreement": {"margin": 0.02, "all methods": {"on_each_member's_sign": {"agree": 1, "disagree": 0, "too_close_to_tell": 1}, "on_each_pair's_order": {"agree": 0, "disagree": 0, "too_close_to_tell": 1}}, "r²SCAN against r²SCAN+rVV10": {"on_each_member's_sign": {"agree": 2, "disagree": 0}, "on_each_pair's_order": {"agree": 1, "disagree": 0}, "mean_difference": 0.032, "mean_absolute_difference_as_percent_of_the_mean_size": 36.4, "mean_absolute_difference_in_changes_between_members_as_percent_of_their_mean_size": 8.3}, "PBEsol against r²SCAN+rVV10": {"on_each_member's_sign": {"agree": 2, "disagree": 0}, "on_each_pair's_order": {"agree": 1, "disagree": 0}, "mean_difference": -0.044, "mean_absolute_difference_as_percent_of_the_mean_size": 50.0, "mean_absolute_difference_in_changes_between_members_as_percent_of_their_mean_size": 8.3}, "LDA against r²SCAN+rVV10": {"on_each_member's_sign": {"agree": 1, "disagree": 0, "too_close_to_tell": 1}, "on_each_pair's_order": {"agree": 1, "disagree": 0}, "mean_difference": -0.068, "mean_absolute_difference_as_percent_of_the_mean_size": 77.3, "mean_absolute_difference_in_changes_between_members_as_percent_of_their_mean_size": 0.0}, "HSE06 against r²SCAN+rVV10": {"on_each_member's_sign": {"agree": 2, "disagree": 0}, "on_each_pair's_order": {"agree": 0, "disagree": 0, "too_close_to_tell": 1}, "mean_difference": 0.051, "mean_absolute_difference_as_percent_of_the_mean_size": 58.0, "mean_absolute_difference_in_changes_between_members_as_percent_of_their_mean_size": 25.0}}}, {"quantity": "the highest climb to pass the defect, in the harder direction, less the clean wall's barrier, in eV", "methods_and_checks": ["Plane-wave PAW DFT at 0 K in the DFT code. The structures are r²SCAN+rVV10's, and the other methods are single points on those, scaled to their own lattices. These barriers are for a periodic cell, and none has been checked against a measurement. In AlN eight defects' effects on one changed by 100% of their mean size, on average, in a cell of twice the area."], "members": [{"member": "HfO₂", "note": "The clean barrier in this cell is 20% above that of the same wall in its narrowest cell, for equal areas. Band 2 has more humps than its images resolve, so a lower form or path may have been missed.", "r²SCAN+rVV10": 0.184, "r²SCAN": 0.22, "PBEsol": 0.171, "LDA": 0.169, "HSE06": 0.239}, {"member": "Hf₀.₅Zr₀.₅O₂ (ordered, in planes that alternate along c)", "note": "The clean barrier in this cell is 20% above that of the same wall in its narrowest cell, for equal areas.", "r²SCAN+rVV10": 0.16, "r²SCAN": 0.197, "PBEsol": 0.155, "LDA": 0.154, "HSE06": 0.218}], "agreement": {"margin": 0.02, "all methods": {"on_each_member's_sign": {"agree": 2, "disagree": 0}, "on_each_pair's_order": {"agree": 0, "disagree": 0, "too_close_to_tell": 1}}, "r²SCAN against r²SCAN+rVV10": {"on_each_member's_sign": {"agree": 2, "disagree": 0}, "on_each_pair's_order": {"agree": 1, "disagree": 0}, "mean_difference": 0.0365, "mean_absolute_difference_as_percent_of_the_mean_size": 21.2, "mean_absolute_difference_in_changes_between_members_as_percent_of_their_mean_size": 4.2}, "PBEsol against r²SCAN+rVV10": {"on_each_member's_sign": {"agree": 2, "disagree": 0}, "on_each_pair's_order": {"agree": 0, "disagree": 0, "too_close_to_tell": 1}, "mean_difference": -0.009, "mean_absolute_difference_as_percent_of_the_mean_size": 5.2, "mean_absolute_difference_in_changes_between_members_as_percent_of_their_mean_size": 33.3}, "LDA against r²SCAN+rVV10": {"on_each_member's_sign": {"agree": 2, "disagree": 0}, "on_each_pair's_order": {"agree": 0, "disagree": 0, "too_close_to_tell": 1}, "mean_difference": -0.0105, "mean_absolute_difference_as_percent_of_the_mean_size": 6.1, "mean_absolute_difference_in_changes_between_members_as_percent_of_their_mean_size": 37.5}, "HSE06 against r²SCAN+rVV10": {"on_each_member's_sign": {"agree": 2, "disagree": 0}, "on_each_pair's_order": {"agree": 1, "disagree": 0}, "mean_difference": 0.0565, "mean_absolute_difference_as_percent_of_the_mean_size": 32.8, "mean_absolute_difference_in_changes_between_members_as_percent_of_their_mean_size": 12.5}}}]}